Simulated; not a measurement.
{"film": "amorphous In–Ga–Sn oxide (In:Ga:Sn = 1:1:1)", "defect": "an oxygen vacancy", "series": "Oxygen vacancies in amorphous In–Ga–Sn oxide (In:Ga:Sn = 1:1:1), from site to site", "method": "Plane-wave PAW DFT in our DFT code, at the one k-point (¼, ¼, ¼) and at the film's own fixed lattice. r²SCAN found the structures, with the middle of a smooth cutoff at 330 eV in the searches and then at 540 eV. HSE06, DD-PBE0 and HISS are single points at those structures, at 510 eV. DD-PBE0 has 1/ε∞ = 0.269 of exact exchange, by the film's calculated ε∞, and HISS is a double range-separated hybrid. An even number of electrons was relaxed without spin, and then tested for a lower magnetic state in r²SCAN, but in the hybrids only at saddles with a narrow gap. \"HSE06, relaxed\" is no single point, but has each structure converged again in HSE06. At each charge DFT relaxed starting structures about the site, and for a full shell that stayed there a learned potential proposed more. The lowest form at the site was taken, which needn't be the lowest in the cell. Where hops were searched, it then settled, step by step, into any lower minimum that it reaches with its electrons kept, either over less than 0.2 eV or, if that minimum is no hop away, by a way no higher than its lowest hop. Values are for the settled form unless they say otherwise. A vacancy lies at that O site of the perfect film which is left over when all O are matched to those by the least movement, so it can move while trapped electrons stay on some of the same metals. An ionised one often settles at another site, and its main level then includes that move. Annealing, which wasn't done, would let an ionised one find lower sites and the glass close up further about it, and so raise its levels. Where no other start held two electrons, some moved metals or an O by 1 to 3 Å to make room for them, and how fast such a form arises is unknown. A hop moves an O or H by over 1.5 Å to another site, or changes what an H is bonded to. It keeps any trapped electrons at every minimum and saddle on its way, and in r²SCAN has a barrier back of at least 0.15 eV. Its barrier is r²SCAN's highest saddle over the start, with no zero-point energy or correction for images. Where it has several, those within 0.1 eV of that one were tested too, and some lower ones, as where its prefactor is large. Its rate adds the waiting time over any of them that lengthens the wait by a quarter or more in some method. An untested one may still be the slowest. A rate is along that one way, and counts no time in any minimum but the start. A hop's end may fall further. A single hop may be undone, so these aren't the activation energies of diffusion. Climbing-image nudged elastic bands (NEBs) ran towards the likeliest neighbouring minima. A saddle was sought at each hump, and any that converged was relaxed down both sides, until saddles, or NEBs with no hump, joined the two ends, or a few rounds had run. The lowest hops found are given, with each sort of end in turn. Rates are from harmonic transition-state theory with quantum modes and no thermal expansion, times Skodje and Truhlar's tunnelling factor for a parabolic barrier. A prefactor is one saddle's rate divided by exp(−barrier/kT), so it includes the zero-point energy, which the barrier leaves out. Every method's rate has r²SCAN's prefactor, in which any other mode within 15 cm⁻¹ of zero counts as 15. The modes are the whole cell's, at the lower cutoff. Structures and charges are r²SCAN's. A metal counts as bonded to O and to H within 2.65 and 2.45 Å for In, 2.35 and 2.2 Å for Ga and 2.6 and 2.35 Å for Sn. A bond to O is broken or made if it passes that by 0.15 Å on both sides. Coordinates are in Å from the O, the vacant site, the H or the middle of two H.", "film's_making": "The film is modelled by 6 cubic and periodic cells of 152 atoms, with no surface and no hydrogen of their own. They're fully oxidised (In at +3, Ga at +3, Sn at +4), so no cation dopes them, and they have no carriers. A learned potential cooled each from a melt, at 30 K/ps from 1,900 to 700 K, at no pressure. Its cations began mixed at random, and cells so small can't show whether they would separate. r²SCAN relaxed the cells to zero pressure, though a cube keeps a shear stress, mostly of 1 to 2 GPa, and aged them: it put a vacancy (neutral, and +2) or a proton at each O, or a hydride beside each metal atom, relaxed, undid that and relaxed again, and kept forms that were over 0.04 eV lower with no O–O or metal–metal bond. A wider search can still find lower ones. A sputtered or ALD film isn't made so, and its structure may differ.", "known_errors": "A random sample of defects was repeated, across some tens of amorphous oxides of In or Sn with various other cations. At the same structures, 55 r²SCAN barriers differed in VASP by 0.04 eV (root mean square; 5% of their mean). Against the RPA at the same structures, 227 barriers differed by 14% of their mean in r²SCAN, 8% in HSE06, 7% in DD-PBE0 and 18% in HISS (root mean squares). On average r²SCAN's were 7% lower, and HISS's 7% higher. The following tests are of the same methods in amorphous In–Ga–Zn oxides, and not in this film. At 34 sites r²SCAN's search was repeated with twice the effort and another seed. Of their 50 lowest barriers, 37 stayed within 0.05 eV. The rest moved by a median of 24%, and three several-fold, mostly as the defect began in another form. At the full cutoff and with opposite finite differences, 12 hops' r²SCAN prefactors moved by 0.08 of a decade (root mean square; 20%), but the harmonic approximation itself wasn't tested. Converged again in cells eight times as large, in r²SCAN at the lower cutoff, 61 barriers moved by 0.10 eV (root mean square; 12% of their mean), and most where the defect rearranges the film widely. Nine more had saddles whose filled level lay over r²SCAN's conduction edge or within 0.3 eV of it, and at least four of those ionised. Even with their electrons kept at the defect, the nine fell by 25% on average (17% in HSE06 at those structures), and two by over 75%. ", "lab_check": "Nothing that this method gives for defects in this film has been checked against measurements. Against six measured amorphous oxides with Sn or Mg, HSE06's gaps were on average 31% too narrow, and HISS's and DD-PBE0's 12 and 15% off (root mean squares). What follows is of the same method in oxides of In, Ga and Zn alone. We found no measured barrier or rate that is known to be this defect's, so these values are unchecked. Models of films' anneals and transistors' drift that were built on like calculations have missed their tests against measurements.", "cell": {"atoms": "In19 Ga19 Sn19 O95", "side_Å": 12.48, "film's_density_g/cm³": 6.24}, "site": "cell 3, site 88 (In2Sn2), an O that was chosen at random, apart from its cell's others", "charges": [{"charge": "+2", "start": {"vacant_O_site_in_the_perfect_film,_which_isn't_the_chosen_one": {"its_metals_(and_how_many_O_each_has)": "Sn at 1.92 Å (5 O), In at 2.06 Å (6 O), In at 2.18 Å (6 O)", "Bader_charge_e": -1.28, "electron's_potential_energy_over_the_mean_at_O_eV": 0.27}}, "search": "20 relaxations at neighbouring places, 35 NEBs and 41 saddles", "hops": [{"hop": "the vacancy moves", "saddles_on_the_way": 1, "film's_change": {"furthest_move": "O by 1.91 Å", "move_over_0.5_Å": "2 O", "bonds_broken": "1 In–O and 1 Ga–O", "bonds_made": "2 In–O"}, "saddle": {"its_unstable_mode_moves_most": "O", "moving_O's_metals": "Sn at 1.93 Å (5 O), In at 2.02 Å (5 O)", "atoms_within_3.5_Å_of_the_moving_O_xyz": "O 0.00 0.00 0.00; Sn 1.78 0.50 0.58; In -1.78 0.43 -0.85; O -1.86 -0.21 1.82; O 1.36 -0.70 2.17; Sn -0.48 -1.76 2.04; O 1.88 1.95 -0.88; O 0.33 -2.81 0.42; O -1.12 -1.36 -2.41; O -1.07 2.21 -1.72; Ga -0.08 -2.70 -1.33; O 3.01 -0.77 -0.26; In -1.26 1.78 2.25; O -2.99 -1.20 -0.60; O -2.47 2.11 0.52; Sn 0.76 2.12 -2.60", "imaginary_wavenumber_cm⁻¹": 103}, "end": {"metals_about_the_emptied_site": "In2Sn"}, "end_over_the_start_eV": {"r²SCAN": -0.17, "HSE06": -0.29, "DD-PBE0": -0.32, "HISS": -0.5}, "barrier_eV": {"r²SCAN": 0.26, "HSE06": 0.24, "DD-PBE0": 0.24, "HISS": 0.2, "HSE06, relaxed": 0.25}, "barrier's_range_across_methods": {"eV": 0.06, "percent_of_their_mean": 25}, "zero-point_change_eV": 0.01, "rates": {"100 °C": {"prefactor_THz": 1.2, "log10_of_the_rate_per_second": {"r²SCAN": 8.6, "HSE06": 8.8, "DD-PBE0": 8.9, "HISS": 9.4, "HSE06, relaxed": 8.8}, "range_in_decades": 0.8}, "250 °C": {"prefactor_THz": 1.4, "log10_of_the_rate_per_second": {"r²SCAN": 9.7, "HSE06": 9.8, "DD-PBE0": 9.9, "HISS": 10.2, "HSE06, relaxed": 9.8}, "range_in_decades": 0.6}, "400 °C": {"prefactor_THz": 1.4, "log10_of_the_rate_per_second": {"r²SCAN": 10.2, "HSE06": 10.3, "DD-PBE0": 10.4, "HISS": 10.7, "HSE06, relaxed": 10.3}, "range_in_decades": 0.4}}, "notes": ["At the end, relaxing in HSE06 led to another structure, with a move of 1.3 Å, so that has no value."]}, {"hop": "the vacancy moves", "saddles_on_the_way": 1, "film's_change": {"furthest_move": "O by 2.39 Å", "move_over_0.5_Å": "5 O", "bonds_broken": "3 In–O, 1 Ga–O and 1 Sn–O", "bonds_made": "3 In–O, 1 Ga–O and 1 Sn–O"}, "saddle": {"its_unstable_mode_moves_most": "O", "moving_O's_metals": "Ga at 1.95 Å (5 O), In at 2.08 Å (6 O)", "atoms_within_3.5_Å_of_the_moving_O_xyz": "O 0.00 0.00 0.00; Ga -1.48 0.62 -1.11; In -1.03 -0.88 1.58; O -2.49 -0.70 -0.18; O 1.41 1.99 1.19; O -0.99 -0.69 -2.45; O 2.08 -0.88 -1.65; Sn 1.74 -2.22 -0.18; In 1.25 2.66 -0.80; O -0.71 0.88 2.90; O -0.77 2.49 -1.73; In -1.58 -2.39 -1.33; O -2.32 2.09 1.19; Sn -0.52 2.69 1.96; O 3.01 -1.05 1.14; O 0.35 -3.14 -1.31; O 0.38 -1.43 3.10; Sn 0.87 -0.74 -3.27; O -1.54 -3.00 0.93", "imaginary_wavenumber_cm⁻¹": 123}, "end": {"metals_about_the_emptied_site": "InGaSn"}, "end_over_the_start_eV": {"r²SCAN": -0.61, "HSE06": -0.76, "DD-PBE0": -0.79, "HISS": -0.97, "HSE06, relaxed": -0.73}, "barrier_eV": {"r²SCAN": 0.63, "HSE06": 0.71, "DD-PBE0": 0.73, "HISS": 0.89, "HSE06, relaxed": 0.73}, "barrier's_range_across_methods": {"eV": 0.26, "percent_of_their_mean": 36}, "zero-point_change_eV": -0.06, "rates": {"100 °C": {"prefactor_THz": 7.3, "log10_of_the_rate_per_second": {"r²SCAN": 4.4, "HSE06": 3.2, "DD-PBE0": 2.9, "HISS": 0.8, "HSE06, relaxed": 2.9}, "range_in_decades": 3.6}, "250 °C": {"prefactor_THz": 5.4, "log10_of_the_rate_per_second": {"r²SCAN": 6.7, "HSE06": 5.9, "DD-PBE0": 5.7, "HISS": 4.1, "HSE06, relaxed": 5.7}, "range_in_decades": 2.5}, "400 °C": {"prefactor_THz": 4.7, "log10_of_the_rate_per_second": {"r²SCAN": 8.0, "HSE06": 7.3, "DD-PBE0": 7.2, "HISS": 6.0, "HSE06, relaxed": 7.2}, "range_in_decades": 2.0}}}, {"hop": "the vacancy moves", "saddles_on_the_way": 1, "at_the_highest": "a rearrangement on the way", "film's_change": {"furthest_move": "O by 1.56 Å", "move_over_0.5_Å": "4 O and 1 In", "bonds_broken": "2 In–O, 1 Ga–O and 2 Sn–O", "bonds_made": "4 In–O and 1 Sn–O"}, "saddle": {"its_unstable_mode_moves_most": "O", "moving_O's_metals": "Sn at 1.98 Å (6 O), In at 2.08 Å (6 O)", "atoms_within_3.5_Å_of_the_moving_O_xyz": "O 0.00 0.00 0.00; Sn -1.27 -1.04 1.11; In 2.05 0.29 -0.23; O -1.61 -2.13 -0.62; O -1.40 2.56 -0.26; O 1.84 0.66 2.21; Ga -2.57 1.23 -0.78; In -1.13 -1.28 -2.45; O 1.56 2.51 -0.55; O -2.95 0.05 0.55; O 0.18 -2.22 2.06; O -1.17 0.19 2.92; Ga 1.83 -1.24 2.33; In 0.12 1.76 2.72; O -2.19 0.51 -2.47; O 2.89 -1.49 0.84; O 2.45 -0.03 -2.34; O 0.15 1.82 -2.98", "imaginary_wavenumber_cm⁻¹": 101}, "end": {"metals_about_the_emptied_site": "In2Sn2"}, "end_over_the_start_eV": {"r²SCAN": 0.47, "HSE06": 0.52, "DD-PBE0": 0.53, "HISS": 0.58, "HSE06, relaxed": 0.54}, "barrier_eV": {"r²SCAN": 0.74, "HSE06": 0.77, "DD-PBE0": 0.78, "HISS": 0.82, "HSE06, relaxed": 0.79}, "barrier's_range_across_methods": {"eV": 0.08, "percent_of_their_mean": 10}, "zero-point_change_eV": -0.02, "rates": {"100 °C": {"prefactor_THz": 3.9, "log10_of_the_rate_per_second": {"r²SCAN": 2.6, "HSE06": 2.2, "DD-PBE0": 2.1, "HISS": 1.5, "HSE06, relaxed": 2.0}, "range_in_decades": 1.1}, "250 °C": {"prefactor_THz": 3.7, "log10_of_the_rate_per_second": {"r²SCAN": 5.4, "HSE06": 5.1, "DD-PBE0": 5.1, "HISS": 4.7, "HSE06, relaxed": 5.0}, "range_in_decades": 0.8}, "400 °C": {"prefactor_THz": 3.7, "log10_of_the_rate_per_second": {"r²SCAN": 7.0, "HSE06": 6.8, "DD-PBE0": 6.7, "HISS": 6.4, "HSE06, relaxed": 6.7}, "range_in_decades": 0.6}}}]}, {"charge": "0", "start": {"vacant_O_site_in_the_perfect_film,_which_isn't_the_chosen_one": {"its_metals_(and_how_many_O_each_has)": "Sn at 1.92 Å (5 O), In at 2.06 Å (6 O), In at 2.18 Å (6 O)", "Bader_charge_e": -1.28, "electron's_potential_energy_over_the_mean_at_O_eV": 0.27}, "trapped_electrons": {"of_the_highest_filled_level": "Sn with 4 O has 25% (and gains 0.87 e), In with 5 O has 9% (and gains 0.24 e)", "closest_of_those_metals": "Sn–In at 2.97 Å, against 3.56 in the perfect film"}}, "search": "21 relaxations at neighbouring places, 21 NEBs and 31 saddles", "ionising": "It can give electrons to the conduction band. In r²SCAN the lowest such way found has its top 1.20 eV over the start. That is only an upper bound, and has no rate, since the band lies well over its true edge at this k-point. That way is lower than any hop that was found at this charge, so in r²SCAN it would probably ionise first.", "hops": [{"hop": "the vacancy moves", "saddles_on_the_way": 5, "film's_change": {"furthest_move": "O by 3.09 Å", "move_over_0.5_Å": "3 O, 1 Ga and 1 Sn", "bonds_broken": "2 In–O, 2 Ga–O and 2 Sn–O", "bonds_made": "4 In–O, 1 Ga–O and 2 Sn–O"}, "saddle": {"its_unstable_mode_moves_most": "O", "moving_O's_metals": "In at 2.01 Å (5 O), Sn at 2.12 Å (5 O)", "atoms_within_3.5_Å_of_the_moving_O_xyz": "O 0.00 0.00 0.00; In -1.89 0.51 -0.48; Sn 1.00 -0.67 -1.74; O 0.79 -2.34 -0.60; O 2.49 0.25 -0.65; Sn -0.19 -1.24 2.40; O -1.59 2.19 0.72; O -2.22 -1.63 -1.35; Sn 2.29 2.15 0.03; O -1.22 -2.70 1.39; Sn -1.07 -3.26 -0.56; O 1.35 2.66 1.80", "imaginary_wavenumber_cm⁻¹": 214}, "end": {"trapped_electrons": {"of_the_highest_filled_level": "Sn with 4 O has 33% (and gains 0.95 e)"}, "metals_about_the_emptied_site": "InGaSn"}, "end_over_the_start_eV": {"r²SCAN": 0.47, "HSE06": 0.46, "DD-PBE0": 0.46, "HISS": 0.41, "HSE06, relaxed": 0.46}, "barrier_eV": {"r²SCAN": 1.81, "HSE06": 2.19, "DD-PBE0": 2.35, "HISS": 2.84, "HSE06, relaxed": 2.17}, "barrier's_range_across_methods": {"eV": 1.03, "percent_of_their_mean": 45}, "zero-point_change_eV": -0.09, "rates": {"100 °C": {"prefactor_THz": 820.0, "log10_of_the_rate_per_second": {"DD-PBE0": -16.8}}, "250 °C": {"prefactor_THz": 570.0, "log10_of_the_rate_per_second": {"DD-PBE0": -7.8}}, "400 °C": {"prefactor_THz": 490.0, "log10_of_the_rate_per_second": {"DD-PBE0": -2.9}}}, "notes": ["At the saddle, in r²SCAN, HSE06, HISS and relaxed HSE06, the highest filled level lies over the conduction edge or within 0.3 eV of it, so in a larger cell the band may take its electrons.", "At the saddle, in HISS, two electrons are unpaired, though the structure was found without spin.", "At the saddle, the program warns of gap_may_close in HSE06, DD-PBE0, HISS and relaxed HSE06.", "At the end, in r²SCAN, the highest filled level lies over the conduction edge or within 0.3 eV of it, so in a larger cell the band may take its electrons."]}], "notes": ["The search went on past any minimum in which its electrons stayed on the same two metals, or in the same lone pair of a Sn, Sb or Ge, and counted that as its own site."]}], "note_on_the_runs": "A run of rough relaxations has up to four, with the time of all and the steps of the longest.", "run_times": ["rough r²SCAN relaxations of a search, in our DFT code, 13 runs (151 atoms): 134 to 1,273 s each on 4 vCPUs (AMD EPYC, AMD EPYC 9755, Intel Xeon).", "rough r²SCAN bands, with their saddles and descents, in our DFT code, 56 runs (151 atoms): 153 to 5,900 s each on 4 vCPUs (AMD EPYC, AMD EPYC 9755, Intel Xeon).", "r²SCAN saddle search and single point, in our DFT code, 5 runs (151 atoms): 269 to 709 s each on 8 vCPUs (Intel Xeon).", "single points in HSE06, DD-PBE0, HISS, with the search for lower states, in our DFT code, 8 runs (151 atoms): 36 to 240 s each on one H100.", "HSE06 saddle search and single point, in our DFT code, 4 runs (151 atoms): 28 to 37 s each on one H100.", "r²SCAN relaxation and single point, in our DFT code, 4 runs (151 atoms): 136 to 365 s each on 8 vCPUs (AMD EPYC, Intel Xeon).", "HSE06 relaxation and single point, in our DFT code, 4 runs (151 atoms): 24 to 27 s each on one H100.", "the whole cell's rough r²SCAN force constants, by finite differences, in our DFT code, 6 runs (151 atoms): 127 to 186 s each on one H100."]}